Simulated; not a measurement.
{"formula": "Pd11In5", "space_group": "P2/m", "property": "Bader charges", "method": {"name": "r²SCAN, with Bader's analysis of the density", "program": "our DFT code", "known_error": "In our tests on over 100 crystals, our DFT code's and VASP's mean charges of an element differed by 0.01 e in the median, and by about 0.3 e at most, in perchlorates, where our DFT code's match a calculation with all the electrons."}, "notes": ["Sites are numbered by element in the order of the structure's list, and are given only where an element's atoms differ by 0.05 e or more.", "A Bader charge is not an oxidation state: in a salt it's usually smaller, and in an alloy it also counts how the atoms share the space.", "Our own script averages the atoms' charges, and gives any maximum of the density on a bond between two like atoms of a non-metal or metalloid to those atoms.", "Electrons between the atoms, as in an electride, count as an atom's unless the density has a maximum there."], "structure": {"cell": {"a": 5.657, "b": 4.102, "c": 11.295, "beta": 93.25}, "sites": [["Pd", "1a", 0, 0, 0], ["Pd", "1c", 0, 0, 0.5], ["Pd", "1d", 0.5, 0, 0], ["Pd", "2m", 0.0349, 0, 0.2475], ["Pd", "2m", 0.4701, 0, 0.7459], ["Pd", "2n", 0.238, 0.5, 0.8799], ["Pd", "2n", 0.2854, 0.5, 0.3835], ["In", "1g", 0.5, 0, 0.5], ["In", "2n", 0.2003, 0.5, 0.6416], ["In", "2n", 0.2658, 0.5, 0.1256]], "relaxed_in": "r²SCAN", "starting_structure": "a guess, made by putting other elements into another crystal's structure, and relaxing or resizing it with learned potentials"}, "values": {"mean_charges_e": {"Pd": -0.35, "In": 0.77}, "charges_of_unlike_sites_e": {"Pd1": -0.28, "Pd2": -0.44, "Pd3": -0.29, "Pd4": -0.32, "Pd5": -0.37, "Pd6": -0.32, "Pd7": -0.43, "In1": 0.67, "In2": 0.77, "In3": 0.82}, "mean_basin_volumes_Å3": {"Pd": 16.9, "In": 15.1}}, "ground_state": {"method": "r²SCAN", "program": "our DFT code", "energy_above_hull_meV_per_atom": 7, "magnetic_order": "none"}, "run_times": {"this_property": ["Our DFT code, r²SCAN single point with Bader charges (16 atoms, 360 k-points): 50 s on 16 vCPUs (Intel Xeon)."]}}